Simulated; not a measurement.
{"formula": "BaLaPt2As2", "space_group": "P-3m1", "property": "plasma frequency and Fermi velocity", "method": {"name": "r²SCAN", "program": "The DFT code and BoltzTraP2 26.3.1", "known_error": "In our tests on 28 metals, its plasma frequencies missed the measured ones by 13% in the median and were mostly too high, most of all in the magnets Fe and FeSn, at 1.7 and 2.6 times the measured."}, "notes": ["BoltzTraP2 interpolated the bands from 415 irreducible k-points. The sums over the Fermi surface are at 300 K, without spin–orbit coupling. The plasma frequency is Drude's, unscreened. All electrons are taken to have one mean free path λ, which isn't calculated. Correlations that make electrons heavier are left out."], "values": {"plasma_frequency_eV": 3.46, "rms_fermi_velocity_1e5_m_per_s": 7.16, "resistivity_times_mean_free_path_1e-16_ohm_m2": 29.7, "lowest_plasma_frequency_eV": 0.56, "highest_plasma_frequency_eV": 4.22, "resistivity_times_mean_free_path_along_best_axis_1e-16_ohm_m2": 20.0, "resistivity_times_mean_free_path_along_worst_axis_1e-16_ohm_m2": null}, "structure": {"cell": {"a": 4.353, "c": 8.902}, "sites": [["Ba", "1a", 0, 0, 0], ["La", "1b", 0, 0, 0.5], ["Pt", "2d", "1/3", "2/3", 0.2719], ["As", "2d", "1/3", "2/3", 0.7336]], "relaxed_in": "r²SCAN", "starting_structure": "a guess, made by putting other elements into a known structure and scaling its cell"}, "ground_state": {"method": "r²SCAN", "program": "dft", "energy_above_hull_meV_per_atom": 0, "magnetic_order": "none"}, "notes_on_the_results": {"notes": ["The plasma frequency is 4.22 eV in the ab plane and 0.56 along c, with a root mean square of 3.46. On their own k-mesh, these sums have 0.22 states per eV and atom at the Fermi level.", "The resistivity times λ is 20.0 × 10⁻¹⁶ Ω m² in the ab plane and 1100 along c, with a harmonic mean of 29.7. A product of over 999 isn't given as a value, since it is only rough, and the k-mesh's noise can make it far too low."]}, "run_times": {"this_property": ["r²SCAN single point with band energies, 2 runs (6 atoms, 405 k-points): 9 s (bands at 69 k-points) and 18 s (bands at 192 k-points) on 4 vCPUs (AMD EPYC).", "r²SCAN single point with band energies, 3 runs (6 atoms, 405 k-points): from 11 s (bands at 320 k-points) to 15 s (bands at 415 k-points) on 16 vCPUs (AMD EPYC), summing to 37 s.", "BoltzTraP2, band interpolation and Boltzmann transport, 3 runs (6 atoms, 5 bands): from 5 s (415 irreducible k-points) to 6 s (192 irreducible k-points) on 4 vCPUs (AMD EPYC), summing to 17 s.", "Together these used 13 vCPU-minutes."]}}